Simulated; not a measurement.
{"material": "Fm-3m BaF₂(110) on Fd-3m ZnFe₂O₄(110)", "family": "junctions of semiconductors and insulators", "design": {"substrate": "ZnFe2O4", "film": "BaF2", "fit": 1}, "method": "One abrupt interface between two stoichiometric slabs in vacuum, at 0 K, with the film strained to the substrate. Indices are on the axes of each space group's standard setting. Each crystal was relaxed beforehand in r²SCAN+rVV10 in VASP. The learned potential PET-MAD ranked its faces and endings, and with D3 chose the arrangement, and but for magnetic metals and some other magnets set the film's thinning and inner displacements and each slab's far face, which DFT holds as they are. r²SCAN+rVV10 in our DFT code (PAW, 480 eV, dipole correction) relaxed up to 6 Å on each side of the interface, and the same atoms of each slab alone, for up to three pairs of endings. The values are those of the pair with the highest work of separation less the cost of its two cuts, which is the potential's less what the bare slabs gain in DFT. Band edges are those of the unstrained bulk crystals in HSE06, plus any spin–orbit shift from r²SCAN in VASP, lined up by the atoms' potentials in each slab's middle, and followed to the interface along any field there.", "check_against_measurements": {"summary": "The valence offsets were compared with published measurements on 103 pairs, whatever face was measured, and the conduction offsets on 40, many of them derived from measured gaps. They were 0.91 and 0.93 eV off (root mean square). Half of the valence offsets were within 0.38 eV, but 19 missed by over 1 eV, and the worst by 3.9 eV. Sorted afterwards, those with a face that is said to be made neutral by a partly filled plane, or with a warning of a field, did no better than predicting no change, and those with a gap of over 6 eV were about 1.2 eV off. The work and the dipole are unchecked. About a fifth of the library was added after this comparison: most of its magnets, ordered alloys and semimetals, every crystal of over 24 atoms, and those with Pr, Nd or a noble gas.", "properties": {"valence offset": {"bar": "missed, with a mean error in a change of 0.92 eV, against a bar of 0.35 and 1.76 for predicting no change", "least_change_taken_as_resolved": "0.95 eV"}, "conduction offset": {"bar": "missed, with a mean error in a change of 0.70 eV, against a bar of 0.35 and 1.42 for predicting no change", "least_change_taken_as_resolved": "0.95 eV"}}}, "known_limit": "Our DFT code often warns that a k-mesh, which is shifted off Γ, lacks the crystal's symmetry. For 107 bulk crystals with that warning, the HSE06 gaps were within 0.1 eV of VASP's. Its effect on the slabs is untested.", "warnings": ["HSE06 can miss a magnet's gap by over 1 eV. It makes those of iron(III)'s and chromium(III)'s oxides too wide, and those of manganese(II)'s compounds too narrow.", "Nothing tests how far the two crystals would react in time, or whether this interface could be grown. Other faces, endings or oxygen contents can give very different values."], "caution": "Some of these results are doubtful; see the notes after them.", "substrate": {"formula": "ZnFe2O4", "space_group": "Fd-3m", "lattice_lengths_A": [8.375, 8.375, 8.446], "face": "(110)", "cells_in_the_ending": 1, "outer_planes_before_relaxing": "FeO₂, Zn₂Fe₂O₄ at 1.6 Å, Fe₂O₄ at 3.1 Å (the cut goes through a plane of Fe₂O₄, and leaves it partly filled, with FeO₂)", "on_the_relaxed_bare_face": "each element's outermost atom lies at a depth of 0.0 Å for O, 0.2 Å for Fe and 1.4 Å for Zn", "space_group_note": "The group is that without the spins. The cell was relaxed in a magnetic order of lower symmetry.", "hse06_gap_eV": 2.89, "r2scan_rvv10_gap_without_spin_orbit_coupling_eV": 0.92, "spin_orbit_coupling_included": false, "bare_ionisation_energy_eV": 7.03, "bare_electron_affinity_eV": 4.15}, "film": {"formula": "BaF2", "space_group": "Fm-3m", "lattice_lengths_A": [6.155, 6.155, 6.155], "face": "(110)", "cells_in_the_ending": 1, "outer_planes_before_relaxing": "BaF₂, BaF₂ at 2.2 Å", "on_the_relaxed_bare_face": "each element's outermost atom lies at a depth of 0.0 Å for F and 0.1 Å for Ba", "note": "The lattice lengths are the unstrained crystal's, and the bare levels the strained film's.", "hse06_gap_eV": 8.84, "r2scan_rvv10_gap_without_spin_orbit_coupling_eV": 7.31, "spin_orbit_coupling_included": true, "bare_ionisation_energy_eV": 8.25, "bare_electron_affinity_eV": -0.59}, "fit": "2 cells of BaF₂(110) on 1 of ZnFe₂O₄(110), with [001] along [1-10], in 50.0 Å² and 166 atoms; the film is strained by −3.0% and −3.8% in the plane and +3.3% along its normal", "values": {"valence_offset_eV": -2.78, "conduction_offset_eV": 3.17, "work_of_separation_J_per_m2": 0.89, "shortest_distance_across_A": 2.01, "interface_dipole_eV": -1.56, "alignment": "straddling (type I), with the lower conduction edge in ZnFe₂O₄ and the higher valence edge in ZnFe₂O₄"}, "standard_errors": {}, "definitions": {"valence_offset_eV": "The film's valence edge less the substrate's.", "conduction_offset_eV": "The film's conduction edge less the substrate's.", "work_of_separation_J_per_m2": "The energy to part the interface into two relaxed slabs, with the film still strained.", "shortest_distance_across_A": "The shortest distance between an atom of the substrate and one of the film.", "interface_dipole_eV": "How far joining raises the film's levels against the substrate's, from where a common vacuum level puts them."}, "search": ["the learned potential PET-MAD, with D3's dispersion, relaxed 32 placings, and has a work of separation of 0.98 J/m² for this one", "ZnFe₂O₄ ends, before relaxing and in one cell of its face, in FeO₂, Zn₂Fe₂O₄ at 1.6 Å, Fe₂O₄ at 3.1 Å (the cut goes through a plane of Fe₂O₄, and leaves it partly filled, with FeO₂)", "BaF₂ ends, before relaxing and in one cell of its face, in BaF₂, BaF₂ at 2.2 Å", "the potential has no spin, and was given Ga in place of Fe"], "other_endings": [], "bonding": "shortest distance across 2.01 Å (F–Fe, the film's atom first); contacts within 1.17 times their covalent radii and 0.7 Å of both atoms' shortest: F–Fe 4.0 per nm² at 2.01–2.03 Å, Ba–O 4.0 per nm² at 2.82–3.22 Å, Ba–Fe 4.0 per nm² at 3.48–3.77 Å", "magnetism": ["bulk ZnFe₂O₄ is antiferromagnetic, with 4.1 µB on Fe, which came lowest from 2 collinear starts in VASP's r²SCAN before it was relaxed, by 27 meV for each magnetic atom; longer and non-collinear orders weren't tried, and the real crystal's may differ", "in our DFT code's spheres, which differ from VASP's, its magnetic atoms nearest the interface have 3.7 µB on Fe, against 3.4 µB on Fe at the bare face; inside the slab they have 3.8 to 3.9 µB on Fe", "ZnFe₂O₄'s cells are counted as magnetic ones, and its slab's moments needn't cancel", "ZnFe₂O₄'s edges leave out spin–orbit coupling", "with spins started as in the bulk, the joined cell has 0.0 µB, and its parts 0.0"], "moments_of_the_structures_atoms_bohr_magnetons": [0.3, 3.44, -0.19, 0.01, 0.01, -3.65, -3.65, 0.16, -0.04, -0.04, 0.16, -0.21, -0.14, 3.77, 3.81, -0.1, -0.07, -0.0, 0.0, -3.84, -3.84, 0.05, 0.15, 0.15, 0.05, -0.11, -0.12, 3.86, 3.85, -0.11, -0.12, -0.0, -0.0, -3.89, -3.89, 0.11, 0.1, 0.1, 0.11, -0.11, -0.11, 3.89, 3.89, -0.11, -0.11, -0.0, -0.0, -3.89, -3.89, 0.11, 0.11, 0.11, 0.11, -0.11, -0.11, 3.89, 3.89, -0.11, -0.11, 0.0, -0.0, -3.89, -3.89, 0.11, 0.11, 0.11, 0.11, -0.11, -0.11, 3.89, 3.89, -0.11, -0.11, 0.0, -0.0, -3.89, -3.89, 0.11, 0.1, 0.1, 0.11, -0.12, -0.11, 3.87, 3.89, -0.12, -0.11, -0.01, -0.0, -3.86, -3.86, 0.05, 0.12, 0.12, 0.05, -0.07, -0.09, 3.84, 3.74, -0.14, -0.25, 0.01, 0.01, -3.64, -3.63, 0.13, -0.03, -0.02, 0.11, -0.25, 3.71, 0.28, 0.0, 0.0, -0.0, 0.0, -0.0, 0.0, 0.0, -0.0, -0.0, -0.0, -0.0, -0.0, 0.0, 0.0, 0.0, 0.0, 0.0, -0.0, -0.0, 0.0, 0.0, 0.0, -0.0, -0.0, -0.0, 0.0, 0.0, 0.0, -0.0, -0.0, 0.0, -0.0, -0.0, 0.0, -0.0, -0.0, -0.0, -0.0, 0.0, 0.0, 0.0, 0.0, 0.0, 0.0, 0.0, 0.0, 0.0, 0.0, 0.0, 0.0, 0.0, 0.0, 0.07, 0.06], "structure": {"cell_A": [[5.922, 0.0, 0.0], [0.0, 8.446, 0.0], [0.0, 0.0, 57.6]], "symbols": "O Fe O Zn Zn Fe Fe O O O O O O Fe Fe O O Zn Zn Fe Fe O O O O O O Fe Fe O O Zn Zn Fe Fe O O O O O O Fe Fe O O Zn Zn Fe Fe O O O O O O Fe Fe O O Zn Zn Fe Fe O O O O O O Fe Fe O O Zn Zn Fe Fe O O O O O O Fe Fe O O Zn Zn Fe Fe O O O O O O Fe Fe O O Zn Zn Fe Fe O O O O O Fe O Ba F F Ba F F Ba F F Ba F F Ba F F Ba F F Ba F F Ba F F Ba F F Ba F F Ba F F Ba F F Ba F F Ba F F Ba F F Ba F F Ba F F Ba F F", "substrate_atoms": 112, "positions_from_the_learned_potential_A": [[1.48, 0.35, 7.2], [1.48, 2.04, 7.61], [1.48, 3.94, 7.55], [4.44, 1.29, 9.18], [1.48, 7.44, 8.56], [2.82, 4.34, 8.95], [0.14, 4.34, 8.95], [0.08, 2.31, 8.92], [5.89, 6.18, 8.86], [2.99, 6.18, 8.86], [2.89, 2.31, 8.92], [1.48, 4.08, 10.31], [4.44, 4.3, 10.03], [4.44, 6.4, 10.09], [1.48, 2.1, 10.38], [1.48, 0.14, 10.41], [4.44, 8.33, 10.41], [1.48, 5.4, 11.8], [4.44, 3.19, 11.73], [0.01, 8.41, 11.76], [2.95, 8.41, 11.75], [3.12, 6.45, 11.73], [2.86, 1.99, 11.77], [0.11, 1.99, 11.77], [5.76, 6.45, 11.73], [4.44, 8.36, 13.08], [1.48, 0.09, 13.08], [1.48, 2.11, 13.2], [4.44, 6.33, 13.2], [4.44, 4.31, 13.31], [1.48, 4.13, 13.31], [4.44, 1.06, 14.68], [1.48, 7.39, 14.68], [2.96, 4.22, 14.68], [5.92, 4.22, 14.68], [0.12, 2.2, 14.68], [5.8, 6.24, 14.68], [3.08, 6.24, 14.68], [2.84, 2.2, 14.68], [1.48, 4.13, 16.04], [4.44, 4.31, 16.04], [4.44, 6.33, 16.16], [1.48, 2.11, 16.16], [1.48, 0.09, 16.27], [4.44, 8.36, 16.27], [1.48, 5.28, 17.64], [4.44, 3.17, 17.64], [5.92, 8.45, 17.64], [2.96, 8.45, 17.64], [3.08, 6.42, 17.64], [2.84, 2.02, 17.64], [0.12, 2.02, 17.64], [5.8, 6.42, 17.64], [4.44, 8.36, 19.0], [1.48, 0.09, 19.0], [1.48, 2.11, 19.12], [4.44, 6.33, 19.12], [4.44, 4.31, 19.24], [1.48, 4.13, 19.24], [4.44, 1.06, 20.6], [1.48, 7.39, 20.6], [2.96, 4.22, 20.6], [5.92, 4.22, 20.6], [0.12, 2.2, 20.6], [5.8, 6.24, 20.6], [3.08, 6.24, 20.6], [2.84, 2.2, 20.6], [1.48, 4.13, 21.96], [4.44, 4.31, 21.96], [4.44, 6.33, 22.08], [1.48, 2.11, 22.08], [1.48, 0.09, 22.2], [4.44, 8.36, 22.2], [1.48, 5.28, 23.56], [4.44, 3.17, 23.56], [5.92, 8.45, 23.56], [2.96, 8.45, 23.56], [3.08, 6.42, 23.56], [2.84, 2.02, 23.56], [0.12, 2.02, 23.56], [5.8, 6.42, 23.56], [4.44, 8.36, 24.92], [1.48, 0.09, 24.92], [1.48, 2.11, 25.04], [4.44, 6.33, 25.04], [4.44, 4.31, 25.16], [1.48, 4.13, 25.16], [4.44, 1.18, 26.41], [1.49, 7.4, 26.48], [2.98, 4.19, 26.47], [5.91, 4.19, 26.47], [0.16, 2.23, 26.51], [5.81, 6.21, 26.49], [3.08, 6.2, 26.48], [2.8, 2.23, 26.5], [1.48, 4.13, 27.82], [4.44, 4.33, 27.82], [4.44, 6.28, 27.93], [1.47, 2.18, 28.12], [1.48, 0.06, 28.17], [4.43, 8.31, 27.87], [1.46, 5.67, 28.89], [4.42, 3.19, 29.63], [5.76, 0.1, 29.22], [3.11, 0.12, 29.24], [3.06, 6.53, 29.34], [2.9, 1.97, 29.36], [0.08, 1.95, 29.42], [5.81, 6.56, 29.38], [4.42, 8.27, 30.64], [4.32, 6.32, 30.88], [4.57, 4.52, 30.96], [1.09, 0.15, 50.33], [2.53, 2.26, 50.4], [5.57, 2.26, 50.4], [4.05, 2.26, 48.24], [5.59, 0.15, 48.18], [2.51, 0.15, 48.18], [1.09, 0.15, 45.92], [2.62, 2.26, 45.95], [5.48, 2.26, 45.95], [4.05, 2.26, 43.68], [5.57, 0.15, 43.68], [2.52, 0.15, 43.68], [1.09, 0.15, 41.43], [2.61, 2.27, 41.43], [5.48, 2.26, 41.43], [4.05, 2.26, 39.19], [5.57, 0.15, 39.19], [2.52, 0.15, 39.19], [1.09, 0.16, 36.94], [2.61, 2.27, 36.93], [5.48, 2.27, 36.94], [4.04, 2.29, 34.65], [5.6, 0.11, 34.69], [2.52, 0.1, 34.68], [1.12, 0.24, 32.51], [2.54, 2.24, 32.6], [5.62, 2.2, 32.68], [1.09, 4.37, 50.33], [2.53, 6.48, 50.4], [5.57, 6.48, 50.4], [4.05, 6.48, 48.24], [5.59, 4.37, 48.18], [2.51, 4.37, 48.18], [1.09, 4.37, 45.92], [2.62, 6.49, 45.95], [5.48, 6.49, 45.95], [4.05, 6.49, 43.68], [5.57, 4.38, 43.68], [2.52, 4.38, 43.68], [1.09, 4.38, 41.43], [2.61, 6.49, 41.43], [5.48, 6.49, 41.43], [4.05, 6.49, 39.19], [5.57, 4.38, 39.19], [2.52, 4.38, 39.19], [1.09, 4.37, 36.91], [2.62, 6.48, 36.93], [5.48, 6.48, 36.93], [4.06, 6.46, 34.7], [5.61, 4.41, 34.64], [2.48, 4.43, 34.63], [1.05, 4.24, 32.3], [2.8, 6.5, 32.15], [5.56, 6.54, 32.43]], "relaxed_positions_A": [[1.48, 0.35, 7.2], [1.48, 2.04, 7.61], [1.48, 3.94, 7.55], [4.44, 1.29, 9.18], [1.48, 7.44, 8.56], [2.82, 4.34, 8.95], [0.14, 4.34, 8.95], [0.08, 2.31, 8.92], [5.89, 6.18, 8.86], [2.99, 6.18, 8.86], [2.89, 2.31, 8.92], [1.48, 4.08, 10.31], [4.44, 4.3, 10.03], [4.44, 6.4, 10.09], [1.48, 2.1, 10.38], [1.48, 0.14, 10.41], [4.44, 8.33, 10.41], [1.48, 5.4, 11.8], [4.44, 3.19, 11.73], [0.01, 8.41, 11.76], [2.95, 8.41, 11.75], [3.12, 6.45, 11.73], [2.86, 1.99, 11.77], [0.11, 1.99, 11.77], [5.76, 6.45, 11.73], [4.44, 8.36, 13.08], [1.48, 0.09, 13.08], [1.48, 2.11, 13.2], [4.44, 6.33, 13.2], [4.44, 4.31, 13.31], [1.48, 4.13, 13.31], [4.44, 1.06, 14.68], [1.48, 7.39, 14.68], [2.96, 4.22, 14.68], [5.92, 4.22, 14.68], [0.12, 2.2, 14.68], [5.8, 6.24, 14.68], [3.08, 6.24, 14.68], [2.84, 2.2, 14.68], [1.48, 4.13, 16.04], [4.44, 4.31, 16.04], [4.44, 6.33, 16.16], [1.48, 2.11, 16.16], [1.48, 0.09, 16.27], [4.44, 8.36, 16.27], [1.48, 5.28, 17.64], [4.44, 3.17, 17.64], [5.92, 8.45, 17.64], [2.96, 8.45, 17.64], [3.08, 6.42, 17.64], [2.84, 2.02, 17.64], [0.12, 2.02, 17.64], [5.8, 6.42, 17.64], [4.44, 8.36, 19.0], [1.48, 0.09, 19.0], [1.48, 2.11, 19.12], [4.44, 6.33, 19.12], [4.44, 4.31, 19.24], [1.48, 4.13, 19.24], [4.44, 1.06, 20.6], [1.48, 7.39, 20.6], [2.96, 4.22, 20.6], [5.92, 4.22, 20.6], [0.12, 2.2, 20.6], [5.8, 6.24, 20.6], [3.08, 6.24, 20.6], [2.84, 2.2, 20.6], [1.48, 4.13, 21.96], [4.44, 4.31, 21.96], [4.44, 6.33, 22.08], [1.48, 2.11, 22.08], [1.48, 0.09, 22.2], [4.44, 8.36, 22.2], [1.48, 5.28, 23.56], [4.44, 3.17, 23.56], [5.92, 8.45, 23.56], [2.96, 8.45, 23.56], [3.08, 6.42, 23.56], [2.84, 2.02, 23.56], [0.12, 2.02, 23.56], [5.8, 6.42, 23.56], [4.44, 8.36, 24.92], [1.48, 0.09, 24.92], [1.48, 2.11, 25.04], [4.44, 6.33, 25.04], [4.44, 4.31, 25.16], [1.48, 4.13, 25.16], [4.44, 1.16, 26.41], [1.49, 7.42, 26.49], [2.98, 4.18, 26.5], [5.91, 4.18, 26.49], [0.14, 2.21, 26.52], [5.83, 6.23, 26.52], [3.06, 6.23, 26.51], [2.82, 2.21, 26.51], [1.48, 4.15, 27.87], [4.44, 4.31, 27.88], [4.45, 6.29, 28.0], [1.47, 2.19, 28.17], [1.47, 0.02, 28.18], [4.43, 8.36, 27.92], [1.45, 5.7, 28.91], [4.44, 3.18, 29.63], [5.76, 0.13, 29.29], [3.09, 0.15, 29.32], [3.05, 6.51, 29.41], [2.9, 2.0, 29.38], [0.08, 1.98, 29.44], [5.81, 6.54, 29.47], [4.43, 8.31, 30.67], [4.32, 6.28, 30.97], [4.54, 4.48, 30.98], [1.09, 0.14, 50.33], [2.53, 2.25, 50.4], [5.57, 2.25, 50.4], [4.05, 2.26, 48.24], [5.59, 0.15, 48.18], [2.51, 0.15, 48.18], [1.09, 0.15, 45.92], [2.62, 2.26, 45.95], [5.48, 2.26, 45.95], [4.05, 2.26, 43.68], [5.57, 0.15, 43.68], [2.52, 0.15, 43.68], [1.09, 0.15, 41.43], [2.61, 2.26, 41.43], [5.49, 2.26, 41.43], [4.05, 2.26, 39.19], [5.57, 0.15, 39.19], [2.52, 0.15, 39.19], [1.09, 0.16, 36.95], [2.61, 2.26, 36.94], [5.48, 2.27, 36.94], [4.05, 2.28, 34.65], [5.6, 0.11, 34.7], [2.52, 0.1, 34.69], [1.12, 0.21, 32.52], [2.55, 2.24, 32.58], [5.63, 2.21, 32.68], [1.09, 4.37, 50.33], [2.53, 6.48, 50.4], [5.57, 6.48, 50.4], [4.05, 6.48, 48.24], [5.59, 4.37, 48.18], [2.51, 4.37, 48.18], [1.09, 4.37, 45.92], [2.62, 6.48, 45.95], [5.48, 6.48, 45.95], [4.05, 6.48, 43.68], [5.57, 4.37, 43.68], [2.52, 4.37, 43.68], [1.09, 4.37, 41.43], [2.61, 6.49, 41.43], [5.49, 6.48, 41.43], [4.05, 6.48, 39.19], [5.57, 4.37, 39.19], [2.52, 4.37, 39.19], [1.09, 4.37, 36.92], [2.62, 6.48, 36.94], [5.48, 6.48, 36.94], [4.05, 6.46, 34.73], [5.61, 4.4, 34.64], [2.49, 4.42, 34.63], [1.08, 4.25, 32.34], [2.76, 6.48, 32.25], [5.58, 6.51, 32.52]], "largest_force_eV_per_A": 0.073}, "notes_on_the_results": {"warnings": ["ZnFe₂O₄'s bare levels, and so the dipole, are those of its partly filled plane, and may be far from a real surface's. So may the line-up, where the crystals hardly bond.", "In the slab of BaF₂, the elements' potentials have shifted from the bulk's by amounts that differ by 0.29 eV, and their mean places its edges."]}, "run_times": ["structure search with the learned potential PET-MAD and D3 (166 atoms): 353 s on 16 vCPUs (AMD EPYC).", "r²SCAN+rVV10 potentials and edges of a bulk crystal in our DFT code, 2 runs (3 to 14 atoms): 10 to 14 s each on 16 vCPUs (AMD EPYC).", "HSE06 band edges of a bulk crystal in our DFT code, 2 runs (3 to 14 atoms): 6 to 39 s each on 16 vCPUs (AMD EPYC, Intel Xeon).", "r²SCAN+rVV10 relaxation of a slab in our DFT code, 3 runs (54 to 166 atoms): 93 to 1,069 s each on 16 vCPUs (Intel Xeon).", "r²SCAN+rVV10 single point of a slab in our DFT code (166 atoms): 328 s on 60 vCPUs (Intel Xeon).", "r²SCAN+rVV10 single point of a slab in our DFT code, 2 runs (54 to 112 atoms): 54 to 302 s each on 16 vCPUs (Intel Xeon)."]}